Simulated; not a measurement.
{"material": "P6₃/mmc BaAgP(10-10) on Fm-3m PbSe(100)", "family": "junctions of semiconductors and insulators", "design": {"substrate": "PbSe", "film": "BaAgP", "fit": 1}, "method": "One abrupt interface between two stoichiometric slabs in vacuum, at 0 K, with the film strained to the substrate. Indices are on the axes of each space group's standard setting. Each crystal was relaxed beforehand in r²SCAN+rVV10 in VASP. The learned potential PET-MAD ranked its faces and endings, and with D3 chose the arrangement, and but for magnetic metals and some other magnets set the film's thinning and inner displacements and each slab's far face, which DFT holds as they are. r²SCAN+rVV10 in our DFT code (PAW, 480 eV, dipole correction) relaxed up to 6 Å on each side of the interface, and the same atoms of each slab alone, for up to three pairs of endings. The values are those of the pair with the highest work of separation less the cost of its two cuts, which is the potential's less what the bare slabs gain in DFT. Band edges are those of the unstrained bulk crystals in HSE06, plus any spin–orbit shift, lined up by the atoms' potentials in each slab's middle, and followed to the interface along any field there. The spin–orbit shifts of PbSe are HSE06's own, on that build. They're how far the whole zone's edges move, against the mean potential, when the coupling is turned on. The spin–orbit shifts of BaAgP are from r²SCAN in VASP.", "check_against_measurements": {"summary": "The valence offsets were compared with published measurements on 103 pairs, whatever face was measured, and the conduction offsets on 40, many of them derived from measured gaps. They were 0.91 and 0.93 eV off (root mean square). Half of the valence offsets were within 0.38 eV, but 19 missed by over 1 eV, and the worst by 3.9 eV. Sorted afterwards, those with a face that is said to be made neutral by a partly filled plane, or with a warning of a field, did no better than predicting no change, and those with a gap of over 6 eV were about 1.2 eV off. The work and the dipole are unchecked. About a fifth of the library was added after this comparison: most of its magnets, ordered alloys and semimetals, every crystal of over 24 atoms, and those with Pr, Nd or a noble gas.", "properties": {"valence offset": {"bar": "missed, with a mean error in a change of 0.92 eV, against a bar of 0.35 and 1.76 for predicting no change", "least_change_taken_as_resolved": "0.95 eV"}, "conduction offset": {"bar": "missed, with a mean error in a change of 0.70 eV, against a bar of 0.35 and 1.42 for predicting no change", "least_change_taken_as_resolved": "0.95 eV"}}}, "known_limit": "Our DFT code often warns that a k-mesh, which is shifted off Γ, lacks the crystal's symmetry. For 107 bulk crystals with that warning, the HSE06 gaps were within 0.1 eV of VASP's. Its effect on the slabs is untested.", "warnings": ["Nothing tests how far the two crystals would react in time, or whether this interface could be grown. Other faces, endings or oxygen contents can give very different values."], "caution": "Some of these results are doubtful; see the notes after them.", "substrate": {"formula": "PbSe", "space_group": "Fm-3m", "lattice_lengths_A": [6.145, 6.145, 6.145], "face": "(100)", "cells_in_the_ending": 1, "outer_planes_before_relaxing": "PbSe, PbSe at 3.1 Å", "on_the_relaxed_bare_face": "each element's outermost atom lies at a depth of 0.0 Å for Se and 0.0 Å for Pb", "hse06_gap_eV": 0.15, "r2scan_rvv10_gap_without_spin_orbit_coupling_eV": 0.57, "spin_orbit_coupling_included": true, "bare_ionisation_energy_eV": 4.46, "bare_electron_affinity_eV": 4.3}, "film": {"formula": "BaAgP", "space_group": "P6_3/mmc", "lattice_lengths_A": [4.484, 4.484, 8.865], "face": "(10-10)", "cells_in_the_ending": 1, "outer_planes_before_relaxing": "Ag, P at 1.3 Å, Ba₂ at 2.6 Å", "on_the_relaxed_bare_face": "each element's outermost atom lies at a depth of 0.0 Å for Ag, 1.0 Å for P and 2.3 Å for Ba", "note": "The lattice lengths are the unstrained crystal's, and the bare levels the strained film's.", "hse06_gap_eV": 0.73, "r2scan_rvv10_gap_without_spin_orbit_coupling_eV": 0.39, "spin_orbit_coupling_included": true, "bare_ionisation_energy_eV": 3.51, "bare_electron_affinity_eV": 2.78}, "fit": "1 cell of BaAgP(10-10) on 2 of PbSe(100), with [1-210] along [011], in 37.8 Å² and 68 atoms; the film is strained by −2.0% and −3.1% in the plane and +1.7% along its normal", "values": {"valence_offset_eV": null, "conduction_offset_eV": null, "work_of_separation_J_per_m2": 0.7, "shortest_distance_across_A": 2.58, "interface_dipole_eV": null, "alignment": null}, "standard_errors": {"valence_offset_eV": null, "conduction_offset_eV": null, "interface_dipole_eV": null}, "definitions": {"valence_offset_eV": "The film's valence edge less the substrate's.", "conduction_offset_eV": "The film's conduction edge less the substrate's.", "work_of_separation_J_per_m2": "The energy to part the interface into two relaxed slabs, with the film still strained.", "shortest_distance_across_A": "The shortest distance between an atom of the substrate and one of the film.", "interface_dipole_eV": "How far joining raises the film's levels against the substrate's, from where a common vacuum level puts them.", "standard_errors": "Rough allowances for tied endings, a field in a slab, charge in r²SCAN's bands or a semimetal's gap on the k-mesh. They aren't statistical, and leave out the method's own error."}, "search": ["the learned potential PET-MAD, with D3's dispersion, relaxed 32 placings, and has a work of separation of 0.74 J/m² for this one", "PbSe ends, before relaxing and in one cell of its face, in PbSe, PbSe at 3.1 Å", "BaAgP ends, before relaxing and in one cell of its face, in Ag, P at 1.3 Å, Ba₂ at 2.6 Å"], "other_endings": [], "bonding": "shortest distance across 2.58 Å (Ag–Se, the film's atom first); contacts within 1.17 times their covalent radii and 0.7 Å of both atoms' shortest: Ag–Se 2.6 per nm² at 2.58 Å, Ag–Pb 5.3 per nm² at 3.07 Å, Ba–Se 2.6 per nm² at 3.49 Å", "structure": {"cell_A": [[4.345, 0.0, 0.0], [0.0, 8.69, 0.0], [0.0, 0.0, 61.44]], "symbols": "Pb Se Pb Se Pb Se Pb Se Pb Se Pb Se Pb Se Pb Se Pb Se Pb Se Pb Se Pb Se Pb Se Pb Se Pb Se Pb Se Ag P Ba Ba Ag P Ag P Ba Ba Ag P Ag P Ba Ba Ag P Ag P Ba Ba Ag P Ag P Ba Ba Ag P Ag P Ba Ba P Ag", "substrate_atoms": 32, "positions_from_the_learned_potential_A": [[2.17, 2.17, 6.81], [4.34, 8.68, 6.79], [4.34, 8.69, 9.68], [2.17, 2.17, 9.69], [2.17, 2.17, 12.89], [0.0, 0.0, 12.89], [0.0, 0.0, 15.97], [2.17, 2.17, 15.97], [2.17, 2.17, 19.04], [0.0, 0.0, 19.04], [0.0, 0.0, 22.11], [2.17, 2.17, 22.11], [2.17, 2.24, 25.14], [0.0, 8.63, 25.26], [0.02, 0.08, 28.17], [2.19, 2.04, 28.02], [2.17, 6.52, 6.81], [4.34, 4.34, 6.79], [4.34, 4.34, 9.68], [2.17, 6.51, 9.69], [2.17, 6.52, 12.89], [0.0, 4.35, 12.89], [0.0, 4.35, 15.97], [2.17, 6.52, 15.97], [2.17, 6.52, 19.04], [0.0, 4.35, 19.04], [0.0, 4.35, 22.11], [2.17, 6.52, 22.11], [2.17, 6.48, 25.13], [0.0, 4.35, 25.18], [0.02, 4.61, 28.52], [2.19, 6.59, 28.94], [0.03, 7.92, 54.65], [2.2, 7.92, 53.6], [0.03, 5.7, 52.31], [0.02, 1.45, 52.31], [2.2, 7.92, 51.01], [2.2, 3.58, 51.04], [0.03, 3.57, 49.66], [0.02, 7.92, 49.72], [2.2, 5.75, 48.38], [2.2, 1.4, 48.38], [0.02, 7.92, 47.06], [0.02, 3.57, 47.07], [2.2, 3.57, 45.75], [2.2, 7.92, 45.74], [0.02, 5.75, 44.43], [0.02, 1.4, 44.43], [2.2, 7.92, 43.11], [2.2, 3.57, 43.12], [0.02, 3.57, 41.8], [0.02, 7.92, 41.79], [2.2, 5.75, 40.48], [2.2, 1.4, 40.48], [0.02, 7.92, 39.16], [0.02, 3.57, 39.17], [2.2, 3.57, 37.85], [2.2, 7.92, 37.84], [0.02, 5.75, 36.53], [0.02, 1.4, 36.53], [2.2, 7.85, 35.23], [2.2, 3.55, 35.23], [0.02, 3.73, 33.95], [0.02, 7.92, 33.89], [2.19, 5.95, 32.27], [2.2, 1.37, 32.73], [0.02, 3.63, 31.43], [2.19, 3.3, 30.27]], "relaxed_positions_A": [[2.17, 2.17, 6.81], [4.34, 8.68, 6.79], [4.34, 8.69, 9.68], [2.17, 2.17, 9.69], [2.17, 2.17, 12.89], [0.0, 0.0, 12.89], [0.0, 0.0, 15.97], [2.17, 2.17, 15.97], [2.17, 2.17, 19.04], [0.0, 0.0, 19.04], [0.0, 0.0, 22.11], [2.17, 2.17, 22.11], [2.18, 2.28, 25.13], [0.01, 8.64, 25.22], [0.01, 0.11, 28.14], [2.18, 2.05, 28.0], [2.17, 6.52, 6.81], [4.34, 4.34, 6.79], [4.34, 4.34, 9.68], [2.17, 6.51, 9.69], [2.17, 6.52, 12.89], [0.0, 4.35, 12.89], [0.0, 4.35, 15.97], [2.17, 6.52, 15.97], [2.17, 6.52, 19.04], [0.0, 4.35, 19.04], [0.0, 4.35, 22.11], [2.17, 6.52, 22.11], [2.18, 6.51, 25.17], [0.0, 4.36, 25.15], [0.01, 4.6, 28.52], [2.19, 6.61, 28.83], [0.02, 7.92, 54.62], [2.19, 7.92, 53.57], [0.02, 5.7, 52.28], [0.02, 1.46, 52.28], [2.19, 7.92, 50.98], [2.19, 3.58, 51.0], [0.02, 3.58, 49.63], [0.02, 7.93, 49.68], [2.19, 5.75, 48.34], [2.19, 1.41, 48.34], [0.02, 7.92, 47.03], [0.02, 3.58, 47.04], [2.19, 3.58, 45.71], [2.19, 7.92, 45.7], [0.02, 5.75, 44.4], [0.02, 1.41, 44.4], [2.19, 7.92, 43.08], [2.19, 3.58, 43.09], [0.02, 3.58, 41.76], [0.02, 7.92, 41.76], [2.19, 5.75, 40.45], [2.19, 1.41, 40.45], [0.02, 7.92, 39.13], [0.02, 3.58, 39.14], [2.19, 3.58, 37.82], [2.19, 7.92, 37.81], [0.02, 5.75, 36.5], [0.02, 1.41, 36.5], [2.19, 7.87, 35.2], [2.19, 3.56, 35.18], [0.02, 3.72, 33.91], [0.02, 7.91, 33.86], [2.19, 5.95, 32.25], [2.19, 1.36, 32.7], [0.02, 3.66, 31.38], [2.19, 3.3, 30.26]], "largest_force_eV_per_A": 0.053}, "notes_on_the_results": {"warnings": ["Spin–orbit coupling may close or invert PbSe's gap, so its edges may be out by a few tenths of an eV.", "In the slab of BaAgP, the elements' potentials have shifted from the bulk's by amounts that differ by 0.25 eV, and their mean places its edges.", "The comparison with measurements had no search of the whole zone, and took every spin–orbit shift from r²SCAN, so it doesn't test how the edges of PbSe are found here."], "why_null": "Values of valence_offset_eV, conduction_offset_eV, interface_dipole_eV and alignment that aren't known to be sound are left out."}, "run_times": ["structure search with the learned potential PET-MAD and D3 (68 atoms): 109 s on 16 vCPUs (AMD EPYC).", "r²SCAN+rVV10 potentials and edges of a bulk crystal in our DFT code, 2 runs (2 to 6 atoms): 4 to 8 s each on 16 vCPUs (AMD EPYC).", "HSE06 band edges of a bulk crystal in our DFT code, 2 runs (2 to 6 atoms): 6 to 8 s each on 16 vCPUs (AMD EPYC).", "r²SCAN+rVV10 relaxation of a slab in our DFT code, 3 runs (32 to 68 atoms): 37 to 345 s each on 16 vCPUs (Intel Xeon).", "r²SCAN+rVV10 single point of a slab in our DFT code, 3 runs (32 to 68 atoms): 51 to 156 s each on 16 vCPUs (AMD EPYC, Intel Xeon).", "HSE06 band edges of PbSe, at listed points and over the zone, in our DFT code (2 atoms): 9 s on 16 vCPUs (Intel Xeon).", "HSE06 band edges of PbSe over the zone, without and with spin–orbit coupling, each started from r²SCAN, in our DFT code (2 atoms): 41 s on 16 vCPUs (Intel Xeon).", "HSE06 band edges of BaAgP, at listed points and over the zone, in our DFT code (6 atoms): 13 s on 16 vCPUs (AMD EPYC)."]}